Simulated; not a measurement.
{"formula": "RhPtAl", "space_group": "Pnma", "property": "orbital make-up of the electronic states", "method": {"name": "r²SCAN, with Löwdin's projections of the states", "program": "our DFT code", "known_error": "In our tests on 61 crystals, our DFT code and VASP agreed within 0.05 eV on a centre and 1 point on a share nine times in ten, but another choice of orbitals often changes a share by 10 to 60% of itself, and typically moves a centre by 0.1 eV, or by 0.3 for an early metal's d and 0.7 for a metal's p."}, "notes": ["Our DFT code projects the states on free atoms' orbitals, made orthogonal by Löwdin's method, and our own script averages over energy, so counts and shares are approximate.", "A shell's centre is the mean energy of the middle 80% of its filled states, over all its element's atoms, and its marks are the means around their 10% and 90% points. Its count includes its share of the bonds, so a formally empty shell has one too.", "Energies are from the Fermi level, and states are counted down to −12 eV, or −17 for Al 3p. A shell may have gaps between its marks, so its centre is a mean and needn't be a level. Weight in a distant band can pull a mark far out, and the centre too.", "Densities of states are of both spins, and are converged to about 5%, except beside narrow peaks and in dips. Those at the Fermi level are averaged over about 0.1 eV, so beside a steep edge they take in its tail.", "The rest of the states lies in shells that aren't named, such as most elements' outer s, or in no orbital, as between the atoms. Most metals' empty p shells aren't projected on, so their neighbours' counts and shares take in part of that weight.", "These states are calculated without spin–orbit coupling, which would split Pt 5d."], "caution": "The crystal's structure or ground state is in some doubt; see the notes after the results.", "structure": {"cell": {"a": 5.332, "b": 4.051, "c": 7.79}, "sites": [["Rh", "4c", 0.0407, 0.25, 0.2185], ["Pt", "4c", 0.1691, 0.25, 0.5675], ["Al", "4c", 0.1837, 0.25, 0.8974]], "relaxed_in": "r²SCAN", "starting_structure": "a guess, made by putting other elements into another crystal's structure, and relaxing or resizing it with learned potentials"}, "values": {"filled_shells": {"Rh 4d": {"electrons_per_atom": 8.4, "centre_eV": -2.55, "lower_mark_eV": -5.4, "upper_mark_eV": -0.7}, "Pt 5d": {"electrons_per_atom": 9.0, "centre_eV": -3.86, "lower_mark_eV": -5.9, "upper_mark_eV": -1.4}, "Al 3p": {"electrons_per_atom": 2.1, "centre_eV": -4.4, "lower_mark_eV": -7.5, "upper_mark_eV": -1.2}}, "states_at_the_fermi_level_per_eV_per_atom": 0.53, "mean_states_per_eV_per_atom_in_ranges_from_the_fermi_level": {"−1.5 to 0 eV": 0.9, "−0.3 to 0 eV": 0.54, "0 to 0.3 eV": 0.56, "0 to 1.5 eV": 0.36}, "shares_at_the_fermi_level_percent": {"Rh 4d": 60, "Pt 5d": 26, "Al 3p": 7, "the rest": 7}, "states_at_the_fermi_level_per_eV_per_atom_of_its_element": {"Rh 4d": 0.95, "Pt 5d": 0.41, "Al 3p": 0.11}}, "ground_state": {"method": "r²SCAN", "program": "our DFT code", "energy_above_hull_meV_per_atom": 9, "magnetic_order": "ferromagnetic"}, "notes_on_the_results": {"notes": ["Within 1.5 eV of the Fermi level the density of states, per eV and atom and averaged over about 0.1 eV, is highest (1.34) at −1.25 eV. Within 1.5 eV of the Fermi level it is lowest (0.16) at +1.40 eV.", "The remaining notes are on the crystal's structure and ground state.", "DFT often gives a metal weak moments that the real one lacks, so this one's may not be real.", "Spin–orbit coupling takes the ground state's largest spin moment from 0.22 to 0.15 μB."]}, "run_times": {"this_property": ["Our DFT code, r²SCAN single point with density of states (12 atoms, 315 k-points, 1,872-point k-mesh for the density of states, spin-polarised): 67 s on 16 vCPUs (AMD EPYC)."]}}